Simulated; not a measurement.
{"material": "Im-3m Nb(110) on Pbcn CaB₂O₄(101)", "family": "metals on semiconductors and insulators", "design": {"substrate": "CaB2O4", "film": "Nb", "fit": 1}, "method": "One abrupt interface between two stoichiometric slabs in vacuum, at 0 K, with the film strained to the substrate. Indices are on the axes of each space group's standard setting. Each crystal was relaxed beforehand in r²SCAN+rVV10 in VASP. The learned potential PET-MAD ranked its faces and endings, and with D3 chose the arrangement, and but for magnetic metals and some other magnets set the film's thinning and inner displacements and each slab's far face, which DFT holds as they are. r²SCAN+rVV10 in our DFT code (PAW, 480 eV, dipole correction) relaxed up to 6 Å on each side of the interface, and the same atoms of each slab alone, for up to three pairs of endings. The values are those of the pair with the highest work of separation less the cost of its two cuts, which is the potential's less what the bare slabs gain in DFT. Band edges are those of the unstrained bulk crystals in HSE06, plus any spin–orbit shift from r²SCAN in VASP, lined up by the atoms' potentials in each slab's middle, and followed to the interface along any field there.", "check_against_measurements": {"summary": "The barriers were compared with published measurements on 249 pairs, whatever face was measured and with a pair's two barriers related by its measured gap, and were 0.45 eV off for electrons and 0.53 for holes (root mean square), with the largest misses on wide gaps. Their differences between two substrates under one metal beat predicting none, though for electrons only narrowly without the gaps of over 5 eV, but those between two metals on one substrate didn't: they were 0.44 eV off against 0.38, though 70% of those measured at 0.2 eV or more had the right sign. The works were compared with those of 62 pairs, mostly from liquid drops on ceramics or glass and then raised by 28% (the median by which the solid metals' calculated surface energies exceed their liquids' measured surface tensions), and were 0.76 J/m² too high on average, most of all on nitrides, SiC and diamond, and their differences were worse than predicting none (1.04 against 0.54 J/m²). The dipole is unchecked. Where two metals' barriers were calculated to differ by 0.65 eV or more, the measured difference was typically a third of that, so a ranking of metals is the calculation's, and may not hold in real contacts. The 25 electron barriers that were calculated at 0.6 eV or less, with 1.5 eV or more for holes, were 0.5 eV too low on average. About a fifth of the library was added after this comparison: most of its magnets, ordered alloys and semimetals, every crystal of over 24 atoms, and those with Pr, Nd or a noble gas. Eleven electron barriers with those metals, seven of them Cr's, were then 0.77 eV off, or 0.43 without Cr on BN, which was 2.2 eV too low. Three more were stopped unfinished.", "properties": {"electron barrier": {"bar": "missed, with an error in a change of substrate of 0.63 eV, against a bar of 0.40 and 1.31 for predicting no change", "least_change_taken_as_resolved": "0.65 eV"}, "hole barrier": {"bar": "missed, with an error in a change of substrate of 0.80 eV, against a bar of 0.40 and 1.71 for predicting no change", "least_change_taken_as_resolved": "0.8 eV"}}, "failed": {"a barrier's change between two metals on one substrate": "an error of 0.44 eV, against a bar of 0.40 and 0.38 for predicting no change", "work of separation": "an error in a change of 1.04 J/m², against a bar of 0.45 and 0.54 for predicting no change"}}, "known_limit": "Against measurements of liquid metals on crystals with a gap, this method's works of separation did worse than predicting no change. They are those of ideal, clean faces, and can be many times the measured ones, above all on diamond, SiC and nitrides.", "warnings": ["Only those faces of CaB₂O₄ that have small cells were tried, so it may have one of lower energy.", "Nothing tests how far the two crystals would react in time, or whether this interface could be grown. Other faces, endings or oxygen contents can give very different values."], "caution": "Some of these results are doubtful; see the notes after them.", "substrate": {"formula": "CaB2O4", "space_group": "Pbcn", "lattice_lengths_A": [11.622, 4.276, 6.104], "face": "(101)", "cells_in_the_ending": 1, "outer_planes_before_relaxing": "O, BO at 0.4 Å, BO₂ at 0.9 Å, Ca₂ at 1.4 Å (the cut goes through a plane of BO₂, and leaves it partly filled, with BO)", "on_the_relaxed_bare_face": "each element's outermost atom lies at a depth of 0.0 Å for O, 0.3 Å for B and 1.5 Å for Ca", "hse06_gap_eV": 7.22, "r2scan_rvv10_gap_without_spin_orbit_coupling_eV": 5.96, "spin_orbit_coupling_included": false, "bare_ionisation_energy_eV": 8.23, "bare_electron_affinity_eV": 1.01}, "film": {"formula": "Nb", "space_group": "Im-3m", "lattice_lengths_A": [3.294, 3.294, 3.294], "face": "(110)", "cells_in_the_ending": 1, "outer_planes_before_relaxing": "Nb, Nb at 2.3 Å", "note": "The lattice lengths are the unstrained crystal's, and the bare levels the strained film's.", "bare_work_function_eV": 4.72}, "fit": "15 cells of Nb(110) on 2 of CaB₂O₄(101), with [1-1-5] along [010], in 112.3 Å² and 271 atoms; the film is strained by +0.9% and −3.3% in the plane and +2.0% along its normal", "values": {"electron_barrier_eV": 1.9, "hole_barrier_eV": 5.32, "work_of_separation_J_per_m2": 1.09, "shortest_distance_across_A": 2.06, "interface_dipole_eV": 1.8}, "standard_errors": {}, "definitions": {"electron_barrier_eV": "The substrate's conduction edge less the Fermi level.", "hole_barrier_eV": "The Fermi level less the substrate's valence edge.", "work_of_separation_J_per_m2": "The energy to part the interface into two relaxed slabs, with the film still strained.", "shortest_distance_across_A": "The shortest distance between an atom of the substrate and one of the film.", "interface_dipole_eV": "How far joining raises the film's levels against the substrate's, from where a common vacuum level puts them."}, "search": ["the learned potential PET-MAD, with D3's dispersion, relaxed 32 placings, and has a work of separation of 1.25 J/m² for this one", "CaB₂O₄ ends, before relaxing and in one cell of its face, in O, BO at 0.4 Å, BO₂ at 0.9 Å, Ca₂ at 1.4 Å (the cut goes through a plane of BO₂, and leaves it partly filled, with BO)"], "other_endings": [], "bonding": "shortest distance across 2.06 Å (Nb–O, the film's atom first); contacts within 1.17 times their covalent radii and 0.7 Å of both atoms' shortest: Nb–O 10.7 per nm² at 2.06–2.60 Å, Nb–B 7.1 per nm² at 2.44–2.83 Å, Nb–Ca 4.5 per nm² at 3.38–3.85 Å", "structure": {"cell_A": [[-8.553, 0.0, 0.0], [-4.276, -13.127, 0.0], [0.0, 0.0, 43.2]], "symbols": "O O B O O B Ca Ca B O O B O O O O B O O B Ca Ca B O O B O O O O B O O B Ca Ca B O O B O O O O B O O B Ca Ca B O O B O O O O B O O B Ca Ca B O O B O O O O B O O B Ca Ca B O O B O O O O B O O B Ca Ca B O O B O O O O B O O B Ca Ca B O O B O O O O B O O B Ca Ca B O O B O O O O B O O B Ca Ca B O O B O O O O B O O B Ca Ca B O O B O O O O B O O B Ca Ca B O O B O O O O B O O B Ca Ca B O O B O O O O B O O B Ca Ca B O O B O O Nb Nb Nb Nb Nb Nb Nb Nb Nb Nb Nb Nb Nb Nb Nb Nb Nb Nb Nb Nb Nb Nb Nb Nb Nb Nb Nb Nb Nb Nb Nb Nb Nb Nb Nb Nb Nb Nb Nb Nb Nb Nb Nb Nb Nb Nb Nb Nb Nb Nb Nb Nb Nb Nb Nb Nb Nb Nb Nb Nb Nb Nb Nb Nb Nb Nb Nb Nb Nb Nb Nb Nb Nb Nb Nb", "substrate_atoms": 196, "positions_from_the_learned_potential_A": [[-7.39, -8.44, 6.94], [-4.89, -6.91, 6.64], [-7.83, -7.21, 6.86], [-7.03, -6.05, 7.07], [-5.24, -2.64, 7.71], [-5.67, -6.1, 7.4], [-7.57, -3.89, 8.02], [-7.38, -10.14, 8.2], [-5.65, -1.58, 8.36], [-5.26, -5.29, 8.4], [-7.04, -1.44, 8.56], [-7.8, -0.33, 8.88], [-4.9, -0.55, 8.95], [-5.34, -9.97, 9.24], [-7.36, -12.23, 9.16], [-7.84, -8.67, 9.94], [-4.95, -8.82, 9.81], [-5.7, -7.78, 10.28], [-7.57, -3.94, 10.31], [-7.08, -7.63, 10.45], [-5.25, -5.27, 10.66], [-5.45, -11.9, 10.63], [-7.13, -2.95, 11.06], [-7.52, -6.56, 11.09], [-5.75, -2.86, 11.28], [-4.99, -1.77, 11.68], [-7.89, -1.98, 11.72], [-7.41, -11.43, 11.95], [-5.43, -0.58, 12.05], [-4.95, -10.04, 12.35], [-7.84, -10.26, 12.39], [-7.09, -9.17, 12.81], [-5.26, -5.41, 13.0], [-5.7, -9.07, 13.01], [-7.58, -6.74, 13.38], [-7.39, -0.18, 13.38], [-5.7, -4.41, 13.75], [-5.26, -8.07, 13.76], [-7.09, -4.31, 13.95], [-7.84, -3.22, 14.37], [-4.95, -3.44, 14.41], [-5.43, -12.86, 14.69], [-7.4, -2.04, 14.77], [-7.88, -11.46, 15.05], [-4.99, -11.68, 15.09], [-5.74, -10.59, 15.51], [-7.57, -6.83, 15.7], [-7.13, -10.49, 15.71], [-5.25, -8.16, 16.08], [-5.44, -1.6, 16.08], [-7.13, -5.83, 16.45], [-7.57, -9.49, 16.46], [-5.74, -5.73, 16.65], [-4.99, -4.64, 17.08], [-7.88, -4.86, 17.11], [-7.4, -1.15, 17.4], [-5.43, -3.46, 17.47], [-4.95, -12.88, 17.76], [-7.84, -13.1, 17.79], [-7.09, -12.01, 18.21], [-5.26, -8.25, 18.4], [-5.7, -11.91, 18.41], [-7.58, -9.58, 18.78], [-7.39, -3.02, 18.78], [-5.7, -7.25, 19.16], [-5.26, -10.91, 19.17], [-7.09, -7.15, 19.35], [-7.84, -6.06, 19.78], [-4.95, -6.28, 19.81], [-5.53, -2.58, 20.24], [-7.42, -4.89, 20.24], [-7.97, -1.21, 20.47], [-5.1, -1.38, 20.57], [-5.87, -0.3, 21.02], [-7.48, -9.79, 21.14], [-7.27, -0.26, 21.19], [-5.28, -11.03, 21.4], [-5.39, -4.49, 21.45], [-7.07, -8.72, 21.79], [-7.58, -12.42, 21.97], [-5.7, -8.62, 22.07], [-4.94, -7.57, 22.51], [-7.84, -7.66, 22.24], [-7.24, -4.03, 22.91], [-5.32, -6.39, 23.02], [-4.72, -2.6, 23.35], [-7.65, -2.86, 23.34], [-6.88, -1.79, 23.8], [-5.62, -11.98, 24.84], [-5.54, -1.87, 24.18], [-7.81, -12.68, 24.21], [-7.4, -6.04, 24.0], [-6.04, -10.69, 25.25], [-5.12, -1.11, 25.2], [-7.44, -10.43, 24.9], [-8.16, -9.2, 25.15], [-5.19, -9.54, 25.09], [-7.49, -8.01, 25.02], [-3.11, -8.44, 6.94], [-9.17, -6.91, 6.64], [-3.55, -7.21, 6.86], [-2.76, -6.05, 7.07], [-0.96, -2.64, 7.71], [-9.94, -6.1, 7.4], [-3.3, -3.89, 8.02], [-11.65, -10.14, 8.2], [-1.37, -1.58, 8.36], [-9.54, -5.29, 8.4], [-2.76, -1.44, 8.56], [-3.52, -0.33, 8.88], [-0.62, -0.55, 8.95], [-9.61, -9.97, 9.24], [-11.63, -12.23, 9.16], [-3.57, -8.67, 9.94], [-9.22, -8.82, 9.81], [-9.98, -7.78, 10.28], [-3.29, -3.94, 10.31], [-2.81, -7.63, 10.45], [-9.53, -5.27, 10.66], [-9.73, -11.9, 10.63], [-2.86, -2.95, 11.06], [-3.24, -6.56, 11.09], [-1.47, -2.86, 11.28], [-0.72, -1.77, 11.68], [-3.61, -1.98, 11.72], [-11.68, -11.43, 11.95], [-1.16, -0.58, 12.05], [-9.22, -10.04, 12.35], [-3.56, -10.26, 12.39], [-11.36, -9.17, 12.81], [-9.54, -5.41, 13.0], [-9.98, -9.07, 13.01], [-3.3, -6.74, 13.38], [-3.11, -0.18, 13.38], [-9.98, -4.41, 13.75], [-9.54, -8.07, 13.76], [-2.81, -4.31, 13.95], [-3.56, -3.22, 14.37], [-9.22, -3.44, 14.41], [-9.7, -12.86, 14.69], [-3.13, -2.04, 14.77], [-12.16, -11.46, 15.05], [-9.27, -11.68, 15.09], [-10.02, -10.59, 15.51], [-3.29, -6.83, 15.7], [-11.41, -10.49, 15.71], [-9.53, -8.16, 16.08], [-1.16, -1.6, 16.08], [-2.85, -5.83, 16.45], [-3.29, -9.49, 16.46], [-10.02, -5.73, 16.65], [-9.27, -4.64, 17.08], [-3.61, -4.86, 17.11], [-3.13, -1.15, 17.4], [-1.15, -3.46, 17.47], [-9.22, -12.88, 17.76], [-12.11, -13.1, 17.79], [-11.36, -12.01, 18.21], [-9.54, -8.25, 18.4], [-9.98, -11.91, 18.41], [-3.3, -9.58, 18.78], [-3.11, -3.02, 18.78], [-9.98, -7.25, 19.16], [-9.54, -10.91, 19.17], [-2.81, -7.15, 19.35], [-3.56, -6.06, 19.78], [-9.22, -6.28, 19.81], [-1.26, -2.62, 20.21], [-3.15, -4.89, 20.26], [-3.73, -1.15, 20.47], [-0.81, -1.41, 20.49], [-1.56, -0.29, 20.8], [-3.25, -9.8, 21.13], [-2.92, -0.23, 21.11], [-9.48, -11.05, 21.41], [-9.7, -4.49, 21.46], [-11.36, -8.75, 21.8], [-12.08, -12.49, 22.01], [-9.97, -8.59, 21.91], [-9.22, -7.53, 22.38], [-3.55, -7.76, 22.43], [-2.94, -4.11, 23.07], [-9.62, -6.39, 22.96], [-9.03, -2.57, 23.33], [-3.37, -2.96, 23.53], [-2.58, -1.97, 24.17], [-9.76, -11.49, 23.72], [-1.21, -2.16, 24.4], [-11.91, -12.62, 24.24], [-3.07, -6.17, 24.11], [-10.23, -10.38, 24.29], [-0.69, -1.82, 25.62], [-11.63, -10.25, 24.31], [-3.78, -9.41, 25.22], [-9.53, -9.25, 24.71], [-3.32, -8.1, 25.47], [-4.61, -0.08, 36.56], [-6.18, -0.51, 34.29], [-4.61, -0.07, 31.91], [-6.17, -0.51, 29.56], [-4.74, -0.13, 27.16], [-10.32, -8.83, 36.56], [-3.33, -9.27, 34.29], [-10.31, -8.82, 31.91], [-3.3, -9.22, 29.55], [-10.3, -8.8, 26.93], [-11.17, -11.46, 36.56], [-4.18, -11.89, 34.29], [-11.17, -11.45, 31.91], [-4.19, -11.88, 29.57], [-11.19, -11.39, 27.42], [-3.19, -4.45, 36.56], [-4.75, -4.89, 34.29], [-3.18, -4.45, 31.91], [-4.75, -4.88, 29.58], [-3.19, -4.44, 27.33], [-4.04, -7.08, 36.56], [-5.61, -7.52, 34.29], [-4.04, -7.07, 31.91], [-5.6, -7.52, 29.56], [-4.05, -6.98, 27.26], [-4.9, -9.7, 36.56], [-6.46, -10.14, 34.29], [-4.89, -9.7, 31.91], [-6.5, -10.15, 29.54], [-4.99, -9.71, 27.33], [-5.75, -12.33, 36.56], [-7.32, -12.77, 34.29], [-5.75, -12.33, 31.91], [-7.33, -12.78, 29.5], [-5.7, -12.34, 27.04], [-5.47, -2.7, 36.56], [-7.03, -3.14, 34.29], [-5.46, -2.7, 31.91], [-7.04, -3.13, 29.53], [-5.43, -2.68, 27.2], [-6.32, -5.33, 36.56], [-7.89, -5.77, 34.29], [-6.32, -5.32, 31.91], [-7.87, -5.78, 29.53], [-6.27, -5.25, 27.27], [-7.18, -7.95, 36.56], [-8.74, -8.39, 34.29], [-7.18, -7.95, 31.91], [-8.75, -8.4, 29.48], [-7.24, -7.88, 27.05], [-8.03, -10.58, 36.56], [-9.6, -11.02, 34.29], [-8.03, -10.57, 31.91], [-9.61, -11.0, 29.55], [-7.94, -10.7, 27.17], [-7.75, -0.95, 36.56], [-0.76, -1.39, 34.29], [-7.75, -0.95, 31.91], [-0.78, -1.38, 29.48], [-7.82, -0.99, 27.29], [-8.6, -3.58, 36.56], [-1.62, -4.02, 34.29], [-8.6, -3.57, 31.91], [-1.61, -4.0, 29.53], [-8.56, -3.64, 27.18], [-9.46, -6.2, 36.56], [-2.47, -6.64, 34.29], [-9.46, -6.2, 31.91], [-2.45, -6.64, 29.52], [-9.43, -6.16, 27.29], [-2.33, -1.83, 36.56], [-3.9, -2.26, 34.29], [-2.33, -1.82, 31.91], [-3.92, -2.25, 29.54], [-2.36, -1.85, 27.17]], "relaxed_positions_A": [[-7.39, -8.44, 6.94], [-4.89, -6.91, 6.64], [-7.83, -7.21, 6.86], [-7.03, -6.05, 7.07], [-5.24, -2.64, 7.71], [-5.67, -6.1, 7.4], [-7.57, -3.89, 8.02], [-7.38, -10.14, 8.2], [-5.65, -1.58, 8.36], [-5.26, -5.29, 8.4], [-7.04, -1.44, 8.56], [-7.8, -0.33, 8.88], [-4.9, -0.55, 8.95], [-5.34, -9.97, 9.24], [-7.36, -12.23, 9.16], [-7.84, -8.67, 9.94], [-4.95, -8.82, 9.81], [-5.7, -7.78, 10.28], [-7.57, -3.94, 10.31], [-7.08, -7.63, 10.45], [-5.25, -5.27, 10.66], [-5.45, -11.9, 10.63], [-7.13, -2.95, 11.06], [-7.52, -6.56, 11.09], [-5.75, -2.86, 11.28], [-4.99, -1.77, 11.68], [-7.89, -1.98, 11.72], [-7.41, -11.43, 11.95], [-5.43, -0.58, 12.05], [-4.95, -10.04, 12.35], [-7.84, -10.26, 12.39], [-7.09, -9.17, 12.81], [-5.26, -5.41, 13.0], [-5.7, -9.07, 13.01], [-7.58, -6.74, 13.38], [-7.39, -0.18, 13.38], [-5.7, -4.41, 13.75], [-5.26, -8.07, 13.76], [-7.09, -4.31, 13.95], [-7.84, -3.22, 14.37], [-4.95, -3.44, 14.41], [-5.43, -12.86, 14.69], [-7.4, -2.04, 14.77], [-7.88, -11.46, 15.05], [-4.99, -11.68, 15.09], [-5.74, -10.59, 15.51], [-7.57, -6.83, 15.7], [-7.13, -10.49, 15.71], [-5.25, -8.16, 16.08], [-5.44, -1.6, 16.08], [-7.13, -5.83, 16.45], [-7.57, -9.49, 16.46], [-5.74, -5.73, 16.65], [-4.99, -4.64, 17.08], [-7.88, -4.86, 17.11], [-7.4, -1.15, 17.4], [-5.43, -3.46, 17.47], [-4.95, -12.88, 17.76], [-7.84, -13.1, 17.79], [-7.09, -12.01, 18.21], [-5.26, -8.25, 18.4], [-5.7, -11.91, 18.41], [-7.58, -9.58, 18.78], [-7.39, -3.02, 18.78], [-5.7, -7.25, 19.16], [-5.26, -10.91, 19.17], [-7.09, -7.15, 19.35], [-7.84, -6.06, 19.78], [-4.95, -6.28, 19.81], [-5.49, -2.57, 20.15], [-7.4, -4.88, 20.19], [-7.94, -1.2, 20.42], [-5.07, -1.38, 20.52], [-5.84, -0.29, 20.96], [-7.49, -9.77, 21.1], [-7.24, -0.25, 21.16], [-5.26, -11.01, 21.46], [-5.38, -4.44, 21.52], [-7.08, -8.69, 21.76], [-7.56, -12.41, 21.92], [-5.7, -8.6, 22.0], [-4.94, -7.53, 22.45], [-7.84, -7.64, 22.22], [-7.27, -4.02, 22.84], [-5.34, -6.36, 22.92], [-4.77, -2.55, 23.22], [-7.69, -2.85, 23.3], [-6.93, -1.76, 23.73], [-5.64, -11.97, 24.77], [-5.58, -1.84, 24.1], [-7.84, -12.66, 24.21], [-7.35, -6.01, 24.06], [-6.05, -10.68, 25.22], [-5.13, -1.1, 25.11], [-7.46, -10.42, 24.85], [-8.18, -9.19, 25.14], [-5.2, -9.54, 25.03], [-7.52, -7.99, 24.99], [-3.11, -8.44, 6.94], [-9.17, -6.91, 6.64], [-3.55, -7.21, 6.86], [-2.76, -6.05, 7.07], [-0.96, -2.64, 7.71], [-9.94, -6.1, 7.4], [-3.3, -3.89, 8.02], [-11.65, -10.14, 8.2], [-1.37, -1.58, 8.36], [-9.54, -5.29, 8.4], [-2.76, -1.44, 8.56], [-3.52, -0.33, 8.88], [-0.62, -0.55, 8.95], [-9.61, -9.97, 9.24], [-11.63, -12.23, 9.16], [-3.57, -8.67, 9.94], [-9.22, -8.82, 9.81], [-9.98, -7.78, 10.28], [-3.29, -3.94, 10.31], [-2.81, -7.63, 10.45], [-9.53, -5.27, 10.66], [-9.73, -11.9, 10.63], [-2.86, -2.95, 11.06], [-3.24, -6.56, 11.09], [-1.47, -2.86, 11.28], [-0.72, -1.77, 11.68], [-3.61, -1.98, 11.72], [-11.68, -11.43, 11.95], [-1.16, -0.58, 12.05], [-9.22, -10.04, 12.35], [-3.56, -10.26, 12.39], [-11.36, -9.17, 12.81], [-9.54, -5.41, 13.0], [-9.98, -9.07, 13.01], [-3.3, -6.74, 13.38], [-3.11, -0.18, 13.38], [-9.98, -4.41, 13.75], [-9.54, -8.07, 13.76], [-2.81, -4.31, 13.95], [-3.56, -3.22, 14.37], [-9.22, -3.44, 14.41], [-9.7, -12.86, 14.69], [-3.13, -2.04, 14.77], [-12.16, -11.46, 15.05], [-9.27, -11.68, 15.09], [-10.02, -10.59, 15.51], [-3.29, -6.83, 15.7], [-11.41, -10.49, 15.71], [-9.53, -8.16, 16.08], [-1.16, -1.6, 16.08], [-2.85, -5.83, 16.45], [-3.29, -9.49, 16.46], [-10.02, -5.73, 16.65], [-9.27, -4.64, 17.08], [-3.61, -4.86, 17.11], [-3.13, -1.15, 17.4], [-1.15, -3.46, 17.47], [-9.22, -12.88, 17.76], [-12.11, -13.1, 17.79], [-11.36, -12.01, 18.21], [-9.54, -8.25, 18.4], [-9.98, -11.91, 18.41], [-3.3, -9.58, 18.78], [-3.11, -3.02, 18.78], [-9.98, -7.25, 19.16], [-9.54, -10.91, 19.17], [-2.81, -7.15, 19.35], [-3.56, -6.06, 19.78], [-9.22, -6.28, 19.81], [-1.22, -2.61, 20.15], [-3.13, -4.88, 20.2], [-3.69, -1.14, 20.41], [-0.78, -1.4, 20.46], [-1.53, -0.28, 20.77], [-3.25, -9.77, 21.08], [-2.89, -0.22, 21.08], [-9.48, -11.04, 21.44], [-9.69, -4.45, 21.53], [-11.36, -8.73, 21.77], [-12.04, -12.47, 21.96], [-9.97, -8.58, 21.88], [-9.22, -7.51, 22.36], [-3.55, -7.72, 22.37], [-3.01, -4.08, 22.95], [-9.65, -6.37, 22.91], [-9.08, -2.58, 23.27], [-3.43, -2.91, 23.43], [-2.63, -1.93, 24.04], [-9.76, -11.44, 23.67], [-1.28, -2.16, 24.35], [-11.92, -12.55, 24.26], [-3.07, -6.12, 24.11], [-10.26, -10.32, 24.21], [-0.79, -1.87, 25.57], [-11.65, -10.18, 24.14], [-3.78, -9.43, 25.18], [-9.55, -9.22, 24.68], [-3.35, -8.08, 25.42], [-4.67, -0.06, 36.54], [-6.24, -0.5, 34.28], [-4.67, -0.05, 31.9], [-6.24, -0.47, 29.54], [-4.77, -0.13, 27.16], [-10.38, -8.81, 36.54], [-3.39, -9.25, 34.28], [-10.37, -8.81, 31.9], [-3.37, -9.21, 29.54], [-10.36, -8.79, 26.89], [-11.23, -11.44, 36.54], [-4.24, -11.87, 34.28], [-11.23, -11.43, 31.9], [-4.24, -11.86, 29.52], [-11.21, -11.34, 27.34], [-3.25, -4.43, 36.54], [-4.81, -4.87, 34.28], [-3.24, -4.43, 31.9], [-4.82, -4.85, 29.56], [-3.28, -4.44, 27.23], [-4.1, -7.06, 36.54], [-5.67, -7.5, 34.28], [-4.1, -7.06, 31.9], [-5.67, -7.47, 29.52], [-4.15, -6.95, 27.17], [-4.96, -9.69, 36.54], [-6.52, -10.12, 34.28], [-4.95, -9.68, 31.9], [-6.52, -10.15, 29.49], [-5.0, -9.68, 27.28], [-5.81, -12.31, 36.54], [-7.38, -12.75, 34.28], [-5.81, -12.31, 31.9], [-7.39, -12.76, 29.49], [-5.76, -12.37, 27.02], [-5.53, -2.68, 36.54], [-7.09, -3.12, 34.28], [-5.52, -2.68, 31.9], [-7.11, -3.13, 29.51], [-5.54, -2.7, 27.13], [-6.38, -5.31, 36.54], [-7.95, -5.75, 34.28], [-6.38, -5.31, 31.9], [-7.96, -5.77, 29.53], [-6.4, -5.21, 27.25], [-7.24, -7.94, 36.54], [-8.8, -8.37, 34.28], [-7.24, -7.93, 31.9], [-8.79, -8.39, 29.44], [-7.26, -7.82, 27.02], [-8.09, -10.56, 36.54], [-9.66, -11.0, 34.28], [-8.09, -10.56, 31.9], [-9.64, -10.99, 29.53], [-7.98, -10.71, 27.11], [-7.81, -0.93, 36.54], [-0.82, -1.37, 34.28], [-7.81, -0.93, 31.9], [-0.84, -1.36, 29.48], [-7.86, -0.93, 27.26], [-8.66, -3.56, 36.54], [-1.68, -4.0, 34.28], [-8.66, -3.55, 31.9], [-1.67, -4.01, 29.52], [-8.67, -3.59, 27.12], [-9.52, -6.19, 36.54], [-2.53, -6.62, 34.28], [-9.52, -6.18, 31.9], [-2.55, -6.61, 29.49], [-9.51, -6.13, 27.25], [-2.39, -1.81, 36.54], [-3.96, -2.25, 34.28], [-2.39, -1.8, 31.9], [-3.98, -2.25, 29.53], [-2.44, -1.88, 27.16]], "largest_force_eV_per_A": 0.071}, "notes_on_the_results": {"warnings": ["CaB₂O₄'s bare levels, and so the dipole, are those of its partly filled plane, and may be far from a real surface's. So may the line-up, where the crystals hardly bond.", "The joined cell has rearranged, moving an atom of O in CaB₂O₄ by 1.6 Å, and another search could end elsewhere."]}, "run_times": ["structure search with the learned potential PET-MAD and D3 (271 atoms): 1,095 s on 16 vCPUs (AMD EPYC).", "r²SCAN+rVV10 potentials and edges of a bulk crystal in our DFT code (28 atoms): 9 s on 16 vCPUs (AMD EPYC).", "HSE06 band edges of a bulk crystal in our DFT code (28 atoms): 10 s on 60 vCPUs (AMD EPYC).", "r²SCAN+rVV10 relaxation of a slab in our DFT code, 3 runs (75 to 271 atoms): 89 to 1,702 s each on 16 vCPUs (AMD EPYC, Intel Xeon).", "r²SCAN+rVV10 single point of a slab in our DFT code (271 atoms): 341 s on 60 vCPUs (Intel Xeon).", "r²SCAN+rVV10 single point of a slab in our DFT code, 2 runs (75 to 196 atoms): 127 to 342 s each on 16 vCPUs (Intel Xeon)."]}